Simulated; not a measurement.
{"material": "Pnnm CrB₄(001) on R3m MoS₂(0001)", "family": "metals on semiconductors and insulators", "design": {"substrate": "MoS2 R3m", "film": "CrB4", "fit": 1}, "method": "One abrupt interface between two stoichiometric slabs in vacuum, at 0 K, with the film strained to the substrate. Indices are on the axes of each space group's standard setting. Each crystal was relaxed beforehand in r²SCAN+rVV10 in VASP. The learned potential PET-MAD ranked its faces and endings, and with D3 chose the arrangement, and but for magnetic metals and some other magnets set the film's thinning and inner displacements and each slab's far face, which DFT holds as they are. r²SCAN+rVV10 in our DFT code (PAW, 480 eV, dipole correction) relaxed up to 6 Å on each side of the interface, and the same atoms of each slab alone, for up to three pairs of endings. The values are those of the pair with the highest work of separation less the cost of its two cuts, which is the potential's less what the bare slabs gain in DFT. Band edges are those of the unstrained bulk crystals in HSE06, plus any spin–orbit shift from r²SCAN in VASP, lined up by the atoms' potentials in each slab's middle, and followed to the interface along any field there.", "check_against_measurements": {"summary": "The barriers were compared with published measurements on 249 pairs, whatever face was measured and with a pair's two barriers related by its measured gap, and were 0.45 eV off for electrons and 0.53 for holes (root mean square), with the largest misses on wide gaps. Their differences between two substrates under one metal beat predicting none, though for electrons only narrowly without the gaps of over 5 eV, but those between two metals on one substrate didn't: they were 0.44 eV off against 0.38, though 70% of those measured at 0.2 eV or more had the right sign. The works were compared with those of 62 pairs, mostly from liquid drops on ceramics or glass and then raised by 28% (the median by which the solid metals' calculated surface energies exceed their liquids' measured surface tensions), and were 0.76 J/m² too high on average, most of all on nitrides, SiC and diamond, and their differences were worse than predicting none (1.04 against 0.54 J/m²). The dipole is unchecked. Where two metals' barriers were calculated to differ by 0.65 eV or more, the measured difference was typically a third of that, so a ranking of metals is the calculation's, and may not hold in real contacts. The 25 electron barriers that were calculated at 0.6 eV or less, with 1.5 eV or more for holes, were 0.5 eV too low on average. About a fifth of the library was added after this comparison: most of its magnets, ordered alloys and semimetals, every crystal of over 24 atoms, and those with Pr, Nd or a noble gas. Eleven electron barriers with those metals, seven of them Cr's, were then 0.77 eV off, or 0.43 without Cr on BN, which was 2.2 eV too low. Three more were stopped unfinished.", "properties": {"electron barrier": {"bar": "missed, with an error in a change of substrate of 0.63 eV, against a bar of 0.40 and 1.31 for predicting no change", "least_change_taken_as_resolved": "0.65 eV"}, "hole barrier": {"bar": "missed, with an error in a change of substrate of 0.80 eV, against a bar of 0.40 and 1.71 for predicting no change", "least_change_taken_as_resolved": "0.8 eV"}}, "failed": {"a barrier's change between two metals on one substrate": "an error of 0.44 eV, against a bar of 0.40 and 0.38 for predicting no change", "work of separation": "an error in a change of 1.04 J/m², against a bar of 0.45 and 0.54 for predicting no change"}}, "known_limit": "Against measurements of liquid metals on crystals with a gap, this method's works of separation did worse than predicting no change. They are those of ideal, clean faces, and can be many times the measured ones, above all on diamond, SiC and nitrides. Our DFT code often warns that a k-mesh, which is shifted off Γ, lacks the crystal's symmetry. For 107 bulk crystals with that warning, the HSE06 gaps were within 0.1 eV of VASP's. Its effect on the slabs is untested.", "warnings": ["Nothing tests how far the two crystals would react in time, or whether this interface could be grown. Other faces, endings or oxygen contents can give very different values."], "substrate": {"formula": "MoS2", "space_group": "R3m", "lattice_lengths_A": [3.178, 3.178, 18.608], "face": "(0001)", "cells_in_the_ending": 1, "outer_planes_before_relaxing": "S, Mo at 1.6 Å", "on_the_relaxed_bare_face": "each element's outermost atom lies at a depth of 0.0 Å for S and 1.6 Å for Mo", "hse06_gap_eV": 1.41, "r2scan_rvv10_gap_without_spin_orbit_coupling_eV": 1.02, "spin_orbit_coupling_included": true, "bare_ionisation_energy_eV": 5.74, "bare_electron_affinity_eV": 4.33}, "film": {"formula": "CrB4", "space_group": "Pnnm", "lattice_lengths_A": [4.706, 5.452, 2.845], "face": "(001)", "cells_in_the_ending": 1, "outer_planes_before_relaxing": "CrB₄, CrB₄ at 1.4 Å, CrB₄ at 2.8 Å", "on_the_relaxed_bare_face": "each element's outermost atom lies at a depth of 0.0 Å for B and 0.1 Å for Cr", "note": "The lattice lengths are the unstrained crystal's, and the bare levels the strained film's.", "bare_work_function_eV": 4.78}, "fit": "2 cells of CrB₄(001) on 6 of MoS₂(0001), with [010] along [10-10], in 52.5 Å² and 142 atoms; the film is strained by +1.3% and +1.0% in the plane and −0.2% along its normal", "values": {"electron_barrier_eV": 0.65, "hole_barrier_eV": 0.76, "work_of_separation_J_per_m2": 0.81, "shortest_distance_across_A": 2.43, "interface_dipole_eV": -0.19}, "standard_errors": {}, "definitions": {"electron_barrier_eV": "The substrate's conduction edge less the Fermi level.", "hole_barrier_eV": "The Fermi level less the substrate's valence edge.", "work_of_separation_J_per_m2": "The energy to part the interface into two relaxed slabs, with the film still strained.", "shortest_distance_across_A": "The shortest distance between an atom of the substrate and one of the film.", "interface_dipole_eV": "How far joining raises the film's levels against the substrate's, from where a common vacuum level puts them."}, "search": ["the learned potential PET-MAD, with D3's dispersion, relaxed 32 placings, and has a work of separation of 1.03 J/m² for this one", "MoS₂ ends, before relaxing and in one cell of its face, in S, Mo at 1.6 Å", "CrB₄ ends, before relaxing and in one cell of its face, in CrB₄, CrB₄ at 1.4 Å, CrB₄ at 2.8 Å"], "other_endings": [], "bonding": "shortest distance across 2.43 Å (Cr–S, the film's atom first); contacts within 1.17 times their covalent radii and 0.7 Å of both atoms' shortest: Cr–S 3.8 per nm² at 2.43 Å", "structure": {"cell_A": [[0.0, 5.504, 0.0], [-9.533, 0.0, 0.0], [0.0, 0.0, 46.08]], "symbols": "S Mo S S Mo S S Mo S S Mo S S Mo S S Mo S S Mo S S Mo S S Mo S S Mo S S Mo S S Mo S S Mo S S Mo S S Mo S S Mo S S Mo S S Mo S S Mo S S Mo S S Mo S S Mo S S Mo S S Mo S Cr B B B B Cr B B B B Cr B B B B Cr B B B B Cr B B B B Cr B B B B Cr B B B B Cr B B B B Cr B B B B Cr B B B B Cr B B B B Cr B B B B Cr B B B B Cr B B B B", "substrate_atoms": 72, "positions_from_the_learned_potential_A": [[-4.77, 0.93, 6.89], [-4.77, 2.76, 8.45], [-4.77, 0.93, 10.0], [-6.36, 0.0, 13.04], [-6.36, 1.83, 14.59], [-6.36, 0.0, 16.15], [-6.36, 1.83, 19.24], [-4.77, 0.92, 20.79], [-6.36, 1.83, 22.35], [-4.73, 0.89, 25.4], [-4.76, 2.72, 26.94], [-4.85, 0.9, 28.59], [-6.36, 3.68, 6.89], [-6.36, 0.01, 8.45], [-6.36, 3.68, 10.0], [-7.94, 2.75, 13.04], [-7.94, 4.59, 14.59], [-7.94, 2.75, 16.15], [-7.94, 4.59, 19.24], [-6.36, 3.67, 20.79], [-7.94, 4.59, 22.35], [-6.33, 3.64, 25.33], [-6.36, 5.49, 26.89], [-6.39, 3.64, 28.39], [-1.59, 0.93, 6.89], [-1.59, 2.76, 8.45], [-1.59, 0.93, 10.0], [-3.18, 0.0, 13.04], [-3.18, 1.83, 14.59], [-3.18, 0.0, 16.15], [-3.18, 1.83, 19.24], [-1.59, 0.92, 20.79], [-3.18, 1.83, 22.35], [-1.62, 0.9, 25.4], [-1.59, 2.73, 26.94], [-1.5, 0.91, 28.59], [-3.18, 3.68, 6.89], [-3.18, 0.01, 8.45], [-3.18, 3.68, 10.0], [-4.77, 2.75, 13.04], [-4.77, 4.59, 14.59], [-4.77, 2.75, 16.15], [-4.77, 4.59, 19.24], [-3.18, 3.67, 20.79], [-4.77, 4.59, 22.35], [-3.17, 3.68, 25.41], [-3.17, 5.5, 27.02], [-3.18, 3.62, 28.5], [-7.95, 0.93, 6.89], [-7.95, 2.76, 8.45], [-7.95, 0.93, 10.0], [-0.0, 0.0, 13.04], [-0.0, 1.83, 14.59], [-9.53, 0.0, 16.15], [-0.0, 1.83, 19.24], [-7.94, 0.92, 20.79], [-9.53, 1.83, 22.35], [-7.94, 0.88, 25.31], [-7.94, 2.7, 26.85], [-7.94, 0.9, 28.45], [-0.0, 3.68, 6.89], [-0.0, 0.01, 8.45], [-0.0, 3.68, 10.0], [-1.59, 2.75, 13.04], [-1.59, 4.59, 14.59], [-1.59, 2.75, 16.15], [-1.59, 4.59, 19.24], [-0.0, 3.67, 20.79], [-1.59, 4.59, 22.35], [-0.02, 3.64, 25.33], [-9.52, 5.5, 26.89], [-9.48, 3.66, 28.39], [-5.52, 0.94, 39.16], [-0.1, 4.34, 39.1], [-6.18, 3.05, 39.1], [-9.3, 2.71, 39.19], [-6.52, 4.68, 39.18], [-7.91, 3.69, 37.88], [-7.17, 0.22, 37.96], [-8.65, 1.66, 37.96], [-6.83, 1.93, 37.93], [-8.98, 5.46, 37.93], [-5.52, 0.94, 36.47], [-9.53, 4.4, 36.49], [-6.3, 2.98, 36.49], [-9.2, 2.69, 36.49], [-6.61, 4.69, 36.48], [-7.91, 3.69, 35.09], [-7.12, 0.22, 35.09], [-8.69, 1.66, 35.09], [-6.83, 1.93, 35.09], [-8.99, 5.45, 35.09], [-5.53, 0.94, 33.71], [-9.53, 4.4, 33.69], [-6.29, 2.98, 33.69], [-9.21, 2.69, 33.69], [-6.61, 4.7, 33.69], [-7.91, 3.69, 32.28], [-7.18, 0.25, 32.21], [-8.64, 1.64, 32.21], [-6.82, 1.93, 32.22], [-9.0, 5.45, 32.23], [-5.48, 0.94, 30.92], [-0.13, 4.32, 31.1], [-6.16, 3.06, 31.1], [-9.31, 2.69, 31.02], [-6.52, 4.69, 31.02], [-0.76, 0.94, 39.16], [-4.87, 4.34, 39.1], [-1.41, 3.05, 39.1], [-4.53, 2.71, 39.19], [-1.76, 4.68, 39.18], [-3.14, 3.69, 37.88], [-2.4, 0.22, 37.96], [-3.89, 1.66, 37.96], [-2.07, 1.93, 37.93], [-4.22, 5.46, 37.93], [-0.76, 0.94, 36.47], [-4.76, 4.4, 36.49], [-1.53, 2.98, 36.49], [-4.44, 2.69, 36.49], [-1.85, 4.69, 36.48], [-3.14, 3.69, 35.09], [-2.36, 0.22, 35.09], [-3.93, 1.66, 35.09], [-2.06, 1.93, 35.09], [-4.23, 5.45, 35.09], [-0.76, 0.94, 33.71], [-4.77, 4.41, 33.7], [-1.52, 2.98, 33.7], [-4.45, 2.69, 33.69], [-1.84, 4.69, 33.7], [-3.14, 3.69, 32.33], [-2.41, 0.23, 32.23], [-3.88, 1.65, 32.23], [-2.07, 1.93, 32.25], [-4.22, 5.46, 32.25], [-0.81, 0.94, 30.92], [-4.86, 4.33, 31.09], [-1.43, 3.05, 31.09], [-4.5, 2.72, 31.02], [-1.78, 4.66, 31.02]], "relaxed_positions_A": [[-4.77, 0.93, 6.89], [-4.77, 2.76, 8.45], [-4.77, 0.93, 10.0], [-6.36, 0.0, 13.04], [-6.36, 1.83, 14.59], [-6.36, 0.0, 16.15], [-6.36, 1.83, 19.24], [-4.77, 0.92, 20.79], [-6.36, 1.83, 22.35], [-4.71, 0.89, 25.46], [-4.75, 2.73, 26.97], [-4.85, 0.91, 28.62], [-6.36, 3.68, 6.89], [-6.36, 0.01, 8.45], [-6.36, 3.68, 10.0], [-7.94, 2.75, 13.04], [-7.94, 4.59, 14.59], [-7.94, 2.75, 16.15], [-7.94, 4.59, 19.24], [-6.36, 3.67, 20.79], [-7.94, 4.59, 22.35], [-6.31, 3.64, 25.36], [-6.37, 5.48, 26.92], [-6.39, 3.64, 28.43], [-1.59, 0.93, 6.89], [-1.59, 2.76, 8.45], [-1.59, 0.93, 10.0], [-3.18, 0.0, 13.04], [-3.18, 1.83, 14.59], [-3.18, 0.0, 16.15], [-3.18, 1.83, 19.24], [-1.59, 0.92, 20.79], [-3.18, 1.83, 22.35], [-1.61, 0.89, 25.47], [-1.57, 2.75, 26.98], [-1.49, 0.93, 28.62], [-3.18, 3.68, 6.89], [-3.18, 0.01, 8.45], [-3.18, 3.68, 10.0], [-4.77, 2.75, 13.04], [-4.77, 4.59, 14.59], [-4.77, 2.75, 16.15], [-4.77, 4.59, 19.24], [-3.18, 3.67, 20.79], [-4.77, 4.59, 22.35], [-3.16, 3.68, 25.46], [-3.16, 5.48, 27.06], [-3.17, 3.62, 28.56], [-7.95, 0.93, 6.89], [-7.95, 2.76, 8.45], [-7.95, 0.93, 10.0], [0.0, 0.0, 13.04], [0.0, 1.83, 14.59], [-9.53, 0.0, 16.15], [0.0, 1.83, 19.24], [-7.94, 0.92, 20.79], [-9.53, 1.83, 22.35], [-7.93, 0.87, 25.34], [-7.93, 2.7, 26.89], [-7.92, 0.9, 28.5], [-0.0, 3.68, 6.89], [-0.0, 0.01, 8.45], [-0.0, 3.68, 10.0], [-1.59, 2.75, 13.04], [-1.59, 4.59, 14.59], [-1.59, 2.75, 16.15], [-1.59, 4.59, 19.24], [0.0, 3.67, 20.79], [-1.59, 4.59, 22.35], [-0.01, 3.65, 25.37], [-9.49, 5.49, 26.94], [-9.46, 3.65, 28.44], [-5.53, 0.95, 39.19], [-0.11, 4.35, 39.13], [-6.19, 3.06, 39.13], [-9.3, 2.72, 39.21], [-6.53, 4.69, 39.21], [-7.92, 3.7, 37.9], [-7.18, 0.23, 37.98], [-8.66, 1.67, 37.98], [-6.84, 1.94, 37.96], [-8.99, 5.47, 37.95], [-5.53, 0.95, 36.49], [-9.54, 4.41, 36.51], [-6.3, 2.99, 36.51], [-9.21, 2.7, 36.51], [-6.62, 4.7, 36.51], [-7.92, 3.7, 35.11], [-7.13, 0.23, 35.11], [-8.7, 1.67, 35.11], [-6.84, 1.94, 35.11], [-9.0, 5.46, 35.11], [-5.54, 0.95, 33.72], [-9.53, 4.43, 33.7], [-6.31, 2.97, 33.7], [-9.22, 2.7, 33.69], [-6.61, 4.7, 33.69], [-7.92, 3.7, 32.25], [-7.17, 0.26, 32.21], [-8.66, 1.64, 32.21], [-6.84, 1.93, 32.24], [-8.99, 5.48, 32.25], [-5.49, 0.95, 30.96], [-0.13, 4.32, 31.12], [-6.18, 3.07, 31.08], [-9.31, 2.7, 30.97], [-6.52, 4.7, 31.01], [-0.77, 0.95, 39.19], [-4.88, 4.35, 39.13], [-1.42, 3.06, 39.13], [-4.54, 2.72, 39.21], [-1.77, 4.69, 39.21], [-3.15, 3.7, 37.9], [-2.41, 0.23, 37.98], [-3.89, 1.67, 37.98], [-2.08, 1.94, 37.96], [-4.22, 5.47, 37.95], [-0.77, 0.95, 36.49], [-4.77, 4.41, 36.51], [-1.54, 2.99, 36.51], [-4.45, 2.7, 36.51], [-1.86, 4.7, 36.51], [-3.15, 3.7, 35.11], [-2.36, 0.23, 35.11], [-3.94, 1.67, 35.11], [-2.07, 1.94, 35.11], [-4.24, 5.46, 35.11], [-0.76, 0.95, 33.72], [-4.76, 4.43, 33.71], [-1.54, 2.98, 33.71], [-4.46, 2.7, 33.7], [-1.84, 4.7, 33.7], [-3.15, 3.7, 32.3], [-2.42, 0.26, 32.25], [-3.89, 1.64, 32.25], [-2.08, 1.93, 32.28], [-4.22, 5.47, 32.27], [-0.81, 0.95, 30.96], [-4.86, 4.32, 31.11], [-1.44, 3.08, 31.12], [-4.51, 2.72, 31.01], [-1.78, 4.68, 31.02]], "largest_force_eV_per_A": 0.077}, "run_times": ["structure search with the learned potential PET-MAD and D3 (142 atoms): 300 s on 16 vCPUs (AMD EPYC).", "r²SCAN+rVV10 potentials and edges of a bulk crystal in our DFT code (3 atoms): 9 s on 16 vCPUs (AMD EPYC).", "HSE06 band edges of a bulk crystal in our DFT code (3 atoms): 17 s on 16 vCPUs (AMD EPYC).", "r²SCAN+rVV10 relaxation of a slab in our DFT code, 3 runs (70 to 142 atoms): 32 to 750 s each on 16 vCPUs (AMD EPYC, Intel Xeon).", "r²SCAN+rVV10 single point of a slab in our DFT code, 3 runs (70 to 142 atoms): 57 to 734 s each on 16 vCPUs (Intel Xeon)."]}